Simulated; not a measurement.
{"subject": "Diffusion of the O vacancy, at charge +2, along the (100) twin boundary of HfO2 (monoclinic)", "series": ["Vacancies, alone or with a guest, diffusing along the (100) twin boundary of HfO2 (monoclinic), in which the moving element or its charge changes", "Diffusion of the O vacancy, at charge +2, along grain boundaries of HfO2 (monoclinic), in which the boundary changes"], "method": "Plane-wave PAW r²SCAN, at a cutoff of 540 eV, with no spin–orbit coupling, zero-point energy, tunnelling or entropy. The periodic cell has 288 sites and one defect, 10.6 Å from its images. Its size is fixed, as are the atoms at its second boundary, 15.1 Å away. The perfect crystal's cell has 240 sites, and meshes that are about as dense. A learned potential proposed the defect's forms and the hops between them, some of several atoms at once, within about 4.5 Å of the boundary. An optimiser of ours then relaxed on r²SCAN's forces the forms that might be lowest, and the forms and saddles of the lowest routes, aiming at 0.03 eV/Å, on 2 k-points and with a Gaussian smearing of 0.01 eV. Those runs had no spin. Hops in which atoms pass from site to site in a ring round the cell were left out. Each relaxed hop was traced from end to end, in steps that move no atom by more than about 0.7 Å, so a short one may have no points but its ends and its top. No frequencies were calculated. Each energy is a single point on 2 k-points, with a search for lower electronic states, extrapolated from a smearing of 0.01 eV. In the hybrids that search is the program's lighter one. The other methods are such single points on r²SCAN's deciding structures, on 2 k-points, scaled to their own volume of HfO2: HSE06 (510 eV, lengths × 1), DD-PBE0 (510 eV, lengths × 1.001) and PBEsol (510 eV, lengths × 0.9974). Lengths, charges and moments are r²SCAN's. DD-PBE0 is a dielectric-dependent hybrid, whose share of exact exchange, 0.22, is one over r²SCAN's electronic permittivity of the host. The cell's charge is fixed, on a uniform background, with no correction for its images. Levels are means over the k-points, counted from the perfect crystal's valence edge. One with little share near the defect is the host's. The cell's charge bends the bands, and so shifts them by tenths of an eV or more. A route is a chain of hops that carries the defect on without end, at least partly along the named direction, and its migration barrier is its highest point over that defect's lowest form. Of the host's atoms only O was sent from site to site, so forms and routes with antisites weren't sought, though any that turned up count. They could raise or lower the barrier. The clean boundary has the crystal's composition, and a strongly bound defect may mean that a real one doesn't. Each migration barrier counts from the lowest state in its own cell, so where the boundary binds the mover it can have a higher one than the crystal and still carry more.", "known_errors": "In random cases with a gap, a second search, twice as hard and on another potential, changed the easiest direction's value by 0.14 eV on average (10% of the mean value), and by over 0.1 eV in 2 of 12, and the other direction's by 0.05 eV on average (3% of the mean value), and by over 0.1 eV in 1 of 10. In tests, mostly of metals' grain boundaries, a new search in a cell of about twice the area changed the easiest direction's value by 0.15 eV on average (8% of the mean value), and by over 0.1 eV in 7 of 12, and the other direction's by 0.13 eV on average (6% of the mean value), and by over 0.1 eV in 3 of 11. One ordered boundary or interface at 0 K isn't a real one, which is more disordered and has many routes.", "lab_check": "This sort missed its lab check, of migration barriers in oxides. The mean error of r²SCAN was 2.69 eV for 6 measured activation energies, none in HfO₂ (75% of their size, with all of ours too low). Differences between movers in one oxide were off by 2.33 eV, or 166% of their measured size. A measured one can include the cost of forming the defect, which a migration barrier doesn't.", "clean_boundary": {"method": "r²SCAN", "crystal": "monoclinic", "disorientation_deg": 180.0, "energy_J_m2": 0.073, "excess_volume_A": 0.02, "work_of_separation_J_m2": 3.77, "roomiest_hole_radius_A": 2.03, "roomiest_hole_radius_in_the_bulk_A": 2.03, "repeat_in_coincidence_cells": 1, "found_by": "A search of 1,603 trials on interatomic potentials, ranked by the learned PET-MAD, varied the grains' slide, the boundary's number of atoms and its repeat, at the crystal's composition. r²SCAN relaxed the lowest candidates, and this is the lowest of those that ended soundly, or the simplest that ties with it."}, "gap_of_the_perfect_crystal_eV": {"r²SCAN": 4.59, "HSE06": 5.68, "DD-PBE0": 6.15, "PBEsol": 4.0}, "in_the_perfect_crystal": [{"defect": "the O vacancy", "searched": {"PET-MAD": {"starts": 10, "forms": 2, "paths": 21}, "r²SCAN": {"forms": 2, "paths": 1, "further_tops_looked_at": 1}}, "forms": [{"form": "A", "emptiest_O_site_before_it_was_emptied": {"neighbours_A": {"Hf": [2.04, 2.05, 2.14]}, "next_atom_beyond_those_A": 2.53, "Voronoi_volume_A3": 13.2}, "nearest_atom_to_that_site_now_A": 2.16, "levels": {"r²SCAN": {"highest_filled": {"eV": 0.01, "share_near_the_defect": 0.02}, "lowest_empty": {"eV": 3.97, "share_near_the_defect": 0.82}}, "HSE06": {"highest_filled": {"eV": 0.01, "share_near_the_defect": 0.02}, "lowest_empty": {"eV": 5.03, "share_near_the_defect": 0.83}}}, "over_the_lowest_form_eV": {"r²SCAN": 0.0}}, {"form": "B", "emptiest_O_site_before_it_was_emptied": {"neighbours_A": {"Hf": [2.14, 2.16, 2.24, 2.25]}, "next_atom_beyond_those_A": 2.53, "Voronoi_volume_A3": 12.2}, "nearest_atom_to_that_site_now_A": 2.18, "levels": {"r²SCAN": {"highest_filled": {"eV": 0.01, "share_near_the_defect": 0.02}, "lowest_empty": {"eV": 3.8, "share_near_the_defect": 0.83}}}, "over_the_lowest_form_eV": {"r²SCAN": 0.64}}], "main_hops": [{"hop": 1, "between_forms": ["A", "A"], "atoms_that_move_A": [["O", 2.44]], "O_at_the_top": {"neighbours_A": {"Hf": [2.06, 2.24]}, "next_atom_beyond_those_A": 2.54, "Voronoi_volume_A3": 15.1, "Bader_charge_e": -1.39}, "levels": {"r²SCAN": {"highest_filled": {"eV": 0.0, "share_near_the_defect": 0.03}, "lowest_empty": {"eV": 4.22, "share_near_the_defect": 0.81}}, "HSE06": {"highest_filled": {"eV": 0.01, "share_near_the_defect": 0.03}, "lowest_empty": {"eV": 5.26, "share_near_the_defect": 0.81}}}, "top_over_its_two_ends_eV": {"r²SCAN": [0.81, 0.81]}, "top_over_the_lowest_form_eV": {"r²SCAN": 0.81}}], "lowest_route_in_any_direction": {"hops_in_a_repeat": 2, "repeat_A": 5.29, "highest_hop": 1, "migration_barrier_eV": {"r²SCAN": 0.81, "HSE06": 0.84, "DD-PBE0": 0.83, "PBEsol": 0.77}}}], "at_the_boundary": [{"defect": "the O vacancy", "searched": {"PET-MAD": {"starts": 15, "forms": 3, "paths": 25}, "r²SCAN": {"forms": 3, "paths": 3, "further_tops_looked_at": 2}}, "forms": [{"form": "A", "emptiest_O_site_before_it_was_emptied": {"height_A": 2.19, "neighbours_A": {"Hf": [2.05, 2.06, 2.12]}, "next_atom_beyond_those_A": 2.52, "Voronoi_volume_A3": 13.2}, "nearest_atom_to_that_site_now_A": 2.12, "levels": {"r²SCAN": {"highest_filled": {"eV": 0.11, "share_near_the_defect": 0.0}, "lowest_empty": {"eV": 3.81, "share_near_the_defect": 0.82}}, "HSE06": {"highest_filled": {"eV": 0.12, "share_near_the_defect": 0.0}, "lowest_empty": {"eV": 4.85, "share_near_the_defect": 0.83}}}, "over_the_lowest_form_eV": {"r²SCAN": 0.0}}, {"form": "B", "emptiest_O_site_before_it_was_emptied": {"height_A": 2.88, "neighbours_A": {"Hf": [2.04, 2.05, 2.14]}, "next_atom_beyond_those_A": 2.54, "Voronoi_volume_A3": 13.2}, "nearest_atom_to_that_site_now_A": 2.15, "levels": {"r²SCAN": {"highest_filled": {"eV": 0.12, "share_near_the_defect": 0.0}, "lowest_empty": {"eV": 3.76, "share_near_the_defect": 0.82}}}, "over_the_lowest_form_eV": {"r²SCAN": 0.09}}, {"form": "C", "emptiest_O_site_before_it_was_emptied": {"height_A": 0.27, "neighbours_A": {"Hf": [2.18, 2.19, 2.19, 2.23]}, "next_atom_beyond_those_A": 2.52, "Voronoi_volume_A3": 12.3}, "nearest_atom_to_that_site_now_A": 2.28, "levels": {"r²SCAN": {"highest_filled": {"eV": 0.07, "share_near_the_defect": 0.0}, "lowest_empty": {"eV": 3.6, "share_near_the_defect": 0.84}}}, "over_the_lowest_form_eV": {"r²SCAN": 0.74}}], "main_hops": [{"hop": 1, "between_forms": ["A", "A"], "atoms_that_move_A": [["O", 2.46]], "O_at_the_top": {"height_A": 2.28, "neighbours_A": {"Hf": [2.04, 2.22]}, "next_atom_beyond_those_A": 2.59, "Voronoi_volume_A3": 15.2, "Bader_charge_e": -1.38}, "levels": {"r²SCAN": {"highest_filled": {"eV": 0.09, "share_near_the_defect": 0.0}, "lowest_empty": {"eV": 4.02, "share_near_the_defect": 0.79}}, "HSE06": {"highest_filled": {"eV": 0.11, "share_near_the_defect": 0.0}, "lowest_empty": {"eV": 5.05, "share_near_the_defect": 0.8}}}, "top_over_its_two_ends_eV": {"r²SCAN": [0.79, 0.79]}, "top_over_the_lowest_form_eV": {"r²SCAN": 0.79}}, {"hop": 2, "between_forms": ["A", "B"], "atoms_that_move_A": [["O", 2.26]], "O_at_the_top": {"height_A": 2.52, "neighbours_A": {"Hf": [1.9, 1.9]}, "next_atom_beyond_those_A": 2.52, "Voronoi_volume_A3": 15.7, "Bader_charge_e": -1.29}, "levels": {"r²SCAN": {"highest_filled": {"eV": 0.11, "share_near_the_defect": 0.0}, "lowest_empty": {"eV": 4.6, "share_near_the_defect": 0.14}}}, "top_over_its_two_ends_eV": {"r²SCAN": [0.89, 0.8]}, "top_over_the_lowest_form_eV": {"r²SCAN": 0.89}}, {"hop": 3, "between_forms": ["B", "B"], "atoms_that_move_A": [["O", 2.49]], "O_at_the_top": {"height_A": 2.74, "neighbours_A": {"Hf": [2.06, 2.25]}, "next_atom_beyond_those_A": 2.53, "Voronoi_volume_A3": 15.2, "Bader_charge_e": -1.39}, "levels": {"r²SCAN": {"highest_filled": {"eV": 0.12, "share_near_the_defect": 0.0}, "lowest_empty": {"eV": 3.99, "share_near_the_defect": 0.8}}, "HSE06": {"highest_filled": {"eV": 0.13, "share_near_the_defect": 0.0}, "lowest_empty": {"eV": 5.01, "share_near_the_defect": 0.81}}}, "top_over_its_two_ends_eV": {"r²SCAN": [0.88, 0.88]}, "top_over_the_lowest_form_eV": {"r²SCAN": 0.97}}], "lowest_route_along_[010]": {"hops_in_a_repeat": 4, "repeat_A": {"[010]": 5.18, "[001]": 5.29}, "highest_hop": 3, "migration_barrier_eV": {"r²SCAN": 0.97, "HSE06": 1.0, "DD-PBE0": 0.99, "PBEsol": 0.93}}, "lowest_route_along_[001]": {"hops_in_a_repeat": 2, "repeat_A": {"[010]": 0.0, "[001]": 5.29}, "highest_hop": 1, "migration_barrier_eV": {"r²SCAN": 0.79, "HSE06": 0.83, "DD-PBE0": 0.82, "PBEsol": 0.77}}}], "result": {"in the perfect crystal": {"migration_barrier_eV": {"r²SCAN": 0.81, "HSE06": 0.84, "DD-PBE0": 0.83, "PBEsol": 0.77}}, "along [010]": {"migration_barrier_eV": {"r²SCAN": 0.97, "HSE06": 1.0, "DD-PBE0": 0.99, "PBEsol": 0.93}}, "along [001]": {"migration_barrier_eV": {"r²SCAN": 0.79, "HSE06": 0.83, "DD-PBE0": 0.82, "PBEsol": 0.77}}, "easiest_direction_less_the_perfect_crystal_eV": {"r²SCAN": -0.02, "HSE06": -0.01, "DD-PBE0": -0.01, "PBEsol": 0.0}, "agreement": "In r²SCAN, HSE06, DD-PBE0 and PBEsol the difference is within 0.05 eV of zero. A charged cell gives no segregation energy, so this doesn't say whether the boundary carries more or less than the crystal. A barrier can be higher only because the defect is bound.", "log10_rates": {"about": "The common logarithm of (kT/h) exp(−E/kT), per second, with that migration barrier as E. The prefactor is assumed, and entropies and correlation are left out, so it may be off by a few powers of ten. It's for a defect that is already there.", "at_400_C": {"easiest direction": {"r²SCAN": 7.2, "HSE06": 6.9, "DD-PBE0": 7.0, "PBEsol": 7.4, "spread": 0.5}, "perfect crystal": {"r²SCAN": 7.1, "HSE06": 6.9, "DD-PBE0": 6.9, "PBEsol": 7.4, "spread": 0.5}}, "at_1000_C": {"easiest direction": {"r²SCAN": 10.3, "HSE06": 10.1, "DD-PBE0": 10.2, "PBEsol": 10.4, "spread": 0.3}, "perfect crystal": {"r²SCAN": 10.2, "HSE06": 10.1, "DD-PBE0": 10.1, "PBEsol": 10.4, "spread": 0.3}}}}, "structures": {"of": "the O vacancy, at the boundary, relaxed in r²SCAN", "cell_A": [[10.3634, 5.2949, 0.0], [0.0, 10.5898, 0.0], [0.0, 0.0, 30.2967]], "boundary_at_z_A": 15.15, "symbols": "Hf Hf Hf Hf Hf Hf Hf Hf Hf Hf Hf Hf Hf Hf Hf Hf O O O O O O O O O O O O O O O O Hf Hf Hf Hf Hf Hf Hf Hf Hf Hf Hf Hf Hf Hf Hf Hf Hf Hf Hf Hf Hf Hf Hf Hf Hf Hf Hf Hf Hf Hf Hf Hf Hf Hf Hf Hf Hf Hf Hf Hf Hf Hf Hf Hf Hf Hf Hf Hf Hf Hf Hf Hf Hf Hf Hf Hf Hf Hf Hf Hf Hf Hf Hf Hf Hf Hf Hf Hf Hf Hf Hf Hf Hf Hf Hf Hf Hf Hf Hf Hf O O O O O O O O O O O O O O O O O O O O O O O O O O O O O O O O O O O O O O O O O O O O O O O O O O O O O O O O O O O O O O O O O O O O O O O O O O O O O O O O O O O O O O O O O O O O O O O O O O O O O O O O O O O O O O O O O O O O O O O O O O O O O O O O O O O O O O O O O O O O O O O O O O O O O O O O O O O O O O O O O O O O O O O O O O O O O O O", "lowest_form_A": [[4.97, 0.0, 1.13], [2.8, 2.65, 1.13], [2.38, 0.0, 29.16], [0.21, 2.65, 29.16], [4.97, 5.3, 1.13], [2.8, 7.95, 1.13], [2.38, 5.3, 29.16], [0.21, 7.95, 29.16], [10.15, 5.3, 1.13], [7.99, 7.95, 1.13], [7.56, 5.3, 29.16], [5.4, 7.95, 29.16], [10.15, 10.6, 1.13], [7.99, 13.24, 1.13], [7.56, 10.6, 29.16], [5.4, 13.24, 29.16], [1.28, 3.95, 0.27], [1.31, 1.3, 0.27], [3.9, 1.3, 30.03], [3.87, 3.95, 30.03], [1.28, 9.24, 0.27], [1.31, 6.6, 0.27], [3.9, 6.6, 30.03], [3.87, 9.24, 30.03], [6.46, 9.24, 0.27], [6.49, 6.6, 0.27], [9.08, 6.6, 30.03], [9.05, 9.24, 30.03], [6.46, 14.54, 0.27], [6.49, 11.89, 0.27], [9.08, 11.89, 30.03], [9.05, 14.54, 30.03], [2.37, 4.36, 3.92], [0.22, 1.72, 3.92], [2.8, 1.78, 6.17], [4.96, 4.43, 6.17], [2.38, 3.53, 8.95], [0.22, 0.86, 8.93], [2.77, 0.97, 11.23], [4.97, 3.61, 11.22], [0.12, 5.45, 14.08], [2.56, 2.55, 14.12], [2.84, 5.3, 16.28], [5.03, 2.65, 16.34], [0.22, 0.94, 19.09], [2.38, 3.58, 19.08], [4.97, 3.52, 21.35], [2.81, 0.87, 21.35], [0.22, 1.78, 24.13], [2.38, 4.42, 24.13], [4.97, 4.36, 26.38], [2.81, 1.71, 26.38], [2.37, 9.66, 3.91], [0.22, 7.01, 3.92], [2.81, 7.08, 6.16], [4.95, 9.73, 6.16], [2.38, 8.83, 8.96], [0.23, 6.2, 8.94], [2.8, 6.24, 11.23], [4.96, 8.89, 11.22], [0.22, 10.59, 14.03], [2.4, 7.94, 14.03], [2.82, 10.56, 16.35], [4.99, 7.94, 16.3], [0.22, 6.22, 19.09], [2.39, 8.87, 19.12], [4.97, 8.81, 21.36], [2.82, 6.16, 21.35], [0.22, 7.07, 24.13], [2.38, 9.72, 24.13], [4.97, 9.66, 26.38], [2.81, 7.01, 26.38], [7.55, 9.66, 3.92], [5.4, 7.01, 3.92], [7.98, 7.08, 6.16], [10.14, 9.72, 6.17], [7.49, 8.81, 8.91], [5.39, 6.17, 8.96], [8.0, 6.22, 11.22], [10.06, 8.88, 11.01], [5.43, 10.56, 14.02], [7.59, 7.95, 14.01], [7.98, 10.59, 16.33], [10.16, 7.92, 16.28], [5.41, 6.23, 19.1], [7.57, 8.87, 19.1], [10.15, 8.82, 21.34], [8.0, 6.17, 21.35], [5.4, 7.07, 24.13], [7.56, 9.72, 24.13], [10.15, 9.66, 26.38], [7.99, 7.01, 26.38], [7.55, 14.95, 3.91], [5.4, 12.31, 3.92], [7.98, 12.37, 6.17], [10.14, 15.01, 6.16], [7.55, 14.11, 8.96], [5.39, 11.47, 8.96], [7.99, 11.53, 11.23], [10.16, 14.18, 11.23], [5.42, 15.9, 14.02], [7.56, 13.26, 14.03], [7.99, 15.89, 16.3], [10.17, 13.28, 16.34], [5.4, 11.52, 19.11], [7.58, 14.18, 19.11], [10.15, 14.1, 21.35], [8.0, 11.46, 21.35], [5.4, 12.37, 24.13], [7.56, 15.01, 24.13], [10.15, 14.95, 26.38], [7.99, 12.3, 26.38], [4.3, 1.72, 2.19], [3.47, 4.37, 2.19], [1.73, 2.61, 2.89], [0.86, 5.26, 2.89], [3.84, 0.36, 4.8], [3.93, 3.01, 4.8], [1.32, 0.5, 5.32], [1.25, 3.14, 5.33], [4.3, 0.9, 7.23], [3.45, 3.54, 7.23], [0.84, 4.41, 7.96], [1.74, 1.77, 7.94], [3.83, 4.82, 9.85], [3.92, 2.17, 9.88], [1.3, 4.94, 10.39], [1.22, 2.32, 10.36], [3.37, 2.78, 12.28], [4.25, 0.06, 12.32], [1.56, 1.16, 12.92], [3.95, 1.34, 14.9], [3.94, 4.0, 14.9], [1.27, 3.95, 15.02], [1.36, 1.32, 15.45], [4.34, 0.92, 17.34], [3.44, 3.55, 17.29], [1.73, 0.02, 18.04], [0.89, 2.68, 17.99], [3.92, 4.94, 19.92], [3.86, 2.29, 19.93], [1.26, 4.8, 20.44], [1.35, 2.16, 20.44], [4.33, 1.76, 22.36], [3.45, 4.4, 22.36], [0.87, 3.53, 23.07], [1.73, 0.88, 23.08], [3.93, 0.49, 24.98], [3.85, 3.14, 24.98], [1.26, 0.35, 25.5], [1.34, 3.0, 25.5], [3.46, 5.26, 27.42], [4.32, 2.61, 27.42], [0.88, 4.37, 28.11], [1.72, 1.72, 28.11], [4.3, 7.02, 2.19], [3.46, 9.66, 2.19], [1.72, 7.9, 2.88], [0.86, 10.55, 2.88], [3.84, 5.65, 4.8], [3.92, 8.3, 4.8], [1.33, 5.79, 5.33], [1.25, 8.44, 5.32], [4.31, 6.18, 7.23], [3.45, 8.83, 7.22], [0.85, 9.7, 7.94], [1.74, 7.07, 7.93], [3.84, 10.12, 9.86], [3.92, 7.47, 9.85], [1.33, 10.27, 10.37], [1.27, 7.6, 10.36], [3.48, 7.96, 12.3], [4.33, 5.35, 12.28], [0.96, 8.94, 12.95], [1.69, 6.18, 12.97], [3.91, 6.64, 14.87], [3.89, 9.29, 14.89], [1.29, 9.29, 15.42], [1.32, 6.65, 15.44], [4.31, 6.2, 17.32], [3.47, 8.85, 17.35], [1.69, 5.3, 17.96], [0.89, 7.98, 18.04], [3.93, 10.24, 19.94], [3.86, 7.58, 19.94], [1.26, 10.1, 20.47], [1.35, 7.44, 20.46], [4.34, 7.05, 22.37], [3.45, 9.7, 22.37], [0.87, 8.82, 23.08], [1.73, 6.18, 23.07], [3.93, 5.78, 24.98], [3.85, 8.43, 24.98], [1.26, 5.65, 25.5], [1.34, 8.3, 25.51], [3.46, 10.55, 27.42], [4.32, 7.9, 27.42], [0.88, 9.66, 28.11], [1.72, 7.02, 28.11], [9.49, 7.02, 2.19], [8.65, 9.67, 2.19], [6.91, 7.9, 2.88], [6.04, 10.55, 2.89], [9.02, 5.65, 4.8], [9.11, 8.3, 4.8], [6.51, 5.79, 5.32], [6.43, 8.44, 5.32], [9.48, 6.18, 7.22], [8.62, 8.83, 7.22], [6.0, 9.72, 7.93], [6.88, 7.07, 7.92], [8.98, 10.1, 9.81], [9.07, 7.46, 9.79], [6.5, 10.25, 10.36], [6.44, 7.6, 10.37], [8.8, 7.94, 12.3], [9.45, 5.28, 12.3], [6.11, 8.9, 12.93], [6.91, 6.26, 12.95], [9.11, 6.67, 14.88], [9.07, 9.33, 14.88], [6.48, 9.28, 15.41], [6.51, 6.66, 15.4], [9.51, 6.23, 17.32], [8.66, 8.86, 17.33], [6.91, 5.34, 18.03], [6.06, 7.97, 18.02], [9.11, 10.24, 19.93], [9.04, 7.59, 19.93], [6.44, 10.1, 20.46], [6.53, 7.45, 20.46], [9.52, 7.06, 22.36], [8.64, 9.7, 22.37], [6.05, 8.82, 23.08], [6.92, 6.18, 23.08], [9.11, 5.78, 24.98], [9.04, 8.43, 24.98], [6.44, 5.65, 25.51], [6.52, 8.3, 25.51], [8.64, 10.55, 27.42], [9.5, 7.9, 27.42], [6.06, 9.67, 28.11], [6.9, 7.02, 28.11], [9.48, 12.31, 2.19], [8.65, 14.96, 2.19], [6.91, 13.2, 2.88], [6.04, 15.85, 2.88], [9.02, 10.94, 4.8], [9.11, 13.59, 4.8], [6.51, 11.09, 5.32], [6.44, 13.73, 5.32], [9.5, 11.48, 7.23], [8.64, 14.12, 7.23], [6.03, 15.0, 7.94], [6.91, 12.35, 7.94], [9.03, 15.39, 9.85], [9.11, 12.74, 9.86], [6.51, 15.54, 10.37], [6.45, 12.89, 10.39], [8.73, 13.2, 12.32], [9.58, 10.49, 12.28], [6.08, 14.17, 12.95], [6.92, 11.52, 12.97], [9.09, 11.99, 14.91], [9.07, 14.61, 14.89], [6.49, 14.59, 15.42], [6.51, 11.94, 15.42], [9.5, 11.53, 17.33], [8.66, 14.18, 17.35], [6.91, 10.62, 18.04], [6.07, 13.29, 18.05], [9.11, 15.54, 19.94], [9.05, 12.88, 19.94], [6.44, 15.4, 20.46], [6.53, 12.75, 20.47], [9.52, 12.35, 22.37], [8.63, 15.0, 22.37], [6.05, 14.12, 23.08], [6.92, 11.47, 23.08], [9.11, 11.08, 24.98], [9.04, 13.73, 24.98], [6.44, 10.94, 25.5], [6.52, 13.59, 25.5], [8.64, 15.84, 27.42], [9.5, 13.2, 27.42], [6.06, 14.96, 28.11], [6.9, 12.31, 28.11]], "top_of_the_easiest_route_A": [[4.97, 0.0, 1.13], [2.8, 2.65, 1.13], [2.38, 0.0, 29.16], [0.21, 2.65, 29.16], [4.97, 5.3, 1.13], [2.8, 7.95, 1.13], [2.38, 5.3, 29.16], [0.21, 7.95, 29.16], [10.15, 5.3, 1.13], [7.99, 7.95, 1.13], [7.56, 5.3, 29.16], [5.4, 7.95, 29.16], [10.15, 10.6, 1.13], [7.99, 13.24, 1.13], [7.56, 10.6, 29.16], [5.4, 13.24, 29.16], [1.28, 3.95, 0.27], [1.31, 1.3, 0.27], [3.9, 1.3, 30.03], [3.87, 3.95, 30.03], [1.28, 9.24, 0.27], [1.31, 6.6, 0.27], [3.9, 6.6, 30.03], [3.87, 9.24, 30.03], [6.46, 9.24, 0.27], [6.49, 6.6, 0.27], [9.08, 6.6, 30.03], [9.05, 9.24, 30.03], [6.46, 14.54, 0.27], [6.49, 11.89, 0.27], [9.08, 11.89, 30.03], [9.05, 14.54, 30.03], [2.37, 4.36, 3.92], [0.21, 1.71, 3.92], [2.8, 1.76, 6.16], [4.96, 4.42, 6.18], [2.36, 3.5, 8.92], [0.22, 0.84, 8.95], [2.79, 0.96, 11.23], [5.01, 3.58, 11.23], [0.13, 5.33, 14.08], [2.5, 2.73, 14.05], [2.84, 5.33, 16.28], [5.03, 2.7, 16.31], [0.23, 0.96, 19.11], [2.4, 3.61, 19.08], [4.98, 3.54, 21.35], [2.82, 0.89, 21.35], [0.23, 1.79, 24.13], [2.38, 4.44, 24.13], [4.97, 4.37, 26.38], [2.81, 1.72, 26.38], [2.36, 9.65, 3.92], [0.21, 7.0, 3.92], [2.8, 7.06, 6.18], [4.94, 9.71, 6.17], [2.38, 8.78, 8.99], [0.21, 6.18, 8.92], [2.76, 6.04, 11.27], [4.9, 8.82, 11.25], [0.22, 10.64, 14.03], [2.5, 8.13, 14.13], [2.81, 10.67, 16.35], [5.01, 7.98, 16.33], [0.24, 6.26, 19.08], [2.4, 8.9, 19.1], [4.98, 8.84, 21.35], [2.82, 6.19, 21.35], [0.23, 7.09, 24.13], [2.38, 9.73, 24.13], [4.97, 9.67, 26.38], [2.81, 7.02, 26.38], [7.54, 9.65, 3.92], [5.4, 7.0, 3.92], [7.98, 7.06, 6.18], [10.13, 9.71, 6.16], [7.49, 8.8, 8.94], [5.38, 6.15, 8.98], [8.02, 6.22, 11.22], [10.1, 8.91, 11.06], [5.42, 10.62, 14.01], [7.58, 7.96, 14.01], [7.98, 10.62, 16.32], [10.17, 7.95, 16.32], [5.42, 6.25, 19.1], [7.59, 8.91, 19.1], [10.17, 8.84, 21.35], [8.0, 6.19, 21.36], [5.41, 7.09, 24.13], [7.57, 9.73, 24.13], [10.15, 9.67, 26.38], [7.99, 7.02, 26.38], [7.55, 14.95, 3.92], [5.4, 12.3, 3.92], [7.97, 12.36, 6.17], [10.14, 15.0, 6.18], [7.56, 14.1, 8.96], [5.38, 11.44, 8.96], [7.98, 11.52, 11.22], [10.17, 14.16, 11.24], [5.44, 15.93, 14.02], [7.58, 13.27, 14.03], [8.01, 15.92, 16.3], [10.16, 13.29, 16.29], [5.41, 11.56, 19.11], [7.58, 14.2, 19.1], [10.16, 14.13, 21.35], [8.01, 11.48, 21.35], [5.41, 12.38, 24.13], [7.56, 15.03, 24.13], [10.15, 14.96, 26.38], [8.0, 12.31, 26.38], [4.3, 1.72, 2.19], [3.47, 4.37, 2.19], [1.72, 2.6, 2.88], [0.86, 5.25, 2.89], [3.83, 0.35, 4.8], [3.92, 2.99, 4.8], [1.32, 0.48, 5.33], [1.25, 3.13, 5.32], [4.3, 0.87, 7.24], [3.46, 3.51, 7.22], [0.84, 4.39, 7.9], [1.73, 1.74, 7.93], [3.81, 4.77, 9.89], [3.92, 2.12, 9.86], [1.28, 4.92, 10.26], [1.24, 2.32, 10.36], [3.52, 2.68, 12.3], [4.16, -0.06, 12.36], [1.53, 1.25, 12.91], [3.91, 1.45, 14.86], [3.94, 4.07, 14.9], [1.25, 3.98, 15.31], [1.36, 1.39, 15.42], [4.35, 0.97, 17.33], [3.46, 3.61, 17.3], [1.75, 0.08, 18.06], [0.89, 2.71, 18.02], [3.93, 4.97, 19.93], [3.87, 2.33, 19.93], [1.27, 4.84, 20.43], [1.36, 2.19, 20.46], [4.34, 1.78, 22.36], [3.45, 4.43, 22.36], [0.88, 3.55, 23.07], [1.74, 0.9, 23.08], [3.93, 0.5, 24.98], [3.86, 3.15, 24.98], [1.26, 0.36, 25.5], [1.34, 3.01, 25.5], [3.46, 5.26, 27.42], [4.32, 2.61, 27.42], [0.88, 4.37, 28.11], [1.72, 1.73, 28.11], [4.3, 7.01, 2.19], [3.47, 9.66, 2.19], [1.72, 7.9, 2.88], [0.86, 10.55, 2.88], [3.84, 5.64, 4.81], [3.92, 8.29, 4.81], [1.32, 5.78, 5.32], [1.26, 8.42, 5.33], [4.29, 6.16, 7.25], [3.46, 8.8, 7.26], [0.85, 9.68, 7.96], [1.72, 7.05, 7.94], [3.84, 10.06, 9.88], [3.9, 7.39, 9.9], [1.34, 10.24, 10.39], [1.26, 7.53, 10.43], [3.35, 7.8, 12.34], [4.39, 5.35, 12.26], [0.96, 8.9, 12.99], [1.72, 4.9, 12.86], [3.92, 6.72, 14.89], [3.9, 9.38, 14.93], [1.3, 9.37, 15.45], [1.34, 6.7, 15.18], [4.33, 6.24, 17.33], [3.48, 8.9, 17.34], [1.72, 5.35, 17.97], [0.92, 8.0, 17.99], [3.94, 10.27, 19.94], [3.87, 7.62, 19.93], [1.26, 10.12, 20.47], [1.36, 7.48, 20.44], [4.34, 7.07, 22.36], [3.46, 9.72, 22.37], [0.88, 8.84, 23.08], [1.74, 6.2, 23.07], [3.93, 5.8, 24.98], [3.86, 8.45, 24.98], [1.26, 5.66, 25.5], [1.34, 8.31, 25.5], [3.46, 10.56, 27.42], [4.32, 7.91, 27.42], [0.88, 9.67, 28.11], [1.72, 7.02, 28.11], [9.48, 7.01, 2.19], [8.65, 9.66, 2.19], [6.9, 7.9, 2.88], [6.04, 10.55, 2.88], [9.02, 5.64, 4.81], [9.1, 8.28, 4.8], [6.51, 5.78, 5.33], [6.43, 8.43, 5.32], [9.48, 6.16, 7.24], [8.62, 8.81, 7.23], [6.01, 9.7, 7.93], [6.88, 7.05, 7.94], [8.98, 10.09, 9.82], [9.1, 7.46, 9.83], [6.48, 10.22, 10.39], [6.43, 7.59, 10.39], [8.81, 7.97, 12.32], [9.48, 5.29, 12.3], [6.05, 8.88, 12.96], [6.94, 6.28, 12.96], [9.11, 6.68, 14.89], [9.09, 9.32, 14.86], [6.49, 9.33, 15.4], [6.52, 6.69, 15.41], [9.52, 6.24, 17.34], [8.65, 8.89, 17.32], [6.92, 5.36, 18.03], [6.08, 8.01, 18.04], [9.12, 10.27, 19.93], [9.05, 7.62, 19.94], [6.45, 10.12, 20.46], [6.54, 7.48, 20.46], [9.53, 7.08, 22.36], [8.64, 9.72, 22.36], [6.06, 8.84, 23.08], [6.92, 6.2, 23.08], [9.11, 5.8, 24.98], [9.04, 8.45, 24.98], [6.44, 5.66, 25.5], [6.53, 8.31, 25.5], [8.64, 10.56, 27.42], [9.5, 7.91, 27.42], [6.06, 9.67, 28.11], [6.9, 7.02, 28.11], [9.49, 12.31, 2.19], [8.65, 14.96, 2.19], [6.91, 13.2, 2.89], [6.04, 15.84, 2.89], [9.01, 10.94, 4.79], [9.11, 13.58, 4.8], [6.5, 11.07, 5.32], [6.44, 13.72, 5.32], [9.48, 11.46, 7.21], [8.63, 14.11, 7.23], [6.02, 14.98, 7.96], [6.9, 12.34, 7.94], [9.04, 15.39, 9.86], [9.11, 12.74, 9.85], [6.53, 15.53, 10.36], [6.46, 12.88, 10.38], [8.7, 13.22, 12.3], [9.52, 10.56, 12.28], [6.11, 14.21, 12.96], [6.88, 11.55, 12.94], [9.08, 11.98, 14.89], [9.08, 14.62, 14.88], [6.5, 14.62, 15.42], [6.5, 11.97, 15.41], [9.54, 11.54, 17.3], [8.67, 14.19, 17.33], [6.92, 10.67, 18.03], [6.08, 13.32, 18.04], [9.12, 15.56, 19.94], [9.06, 12.91, 19.92], [6.45, 15.42, 20.46], [6.54, 12.78, 20.46], [9.52, 12.37, 22.36], [8.64, 15.02, 22.37], [6.05, 14.14, 23.08], [6.92, 11.49, 23.08], [9.11, 11.09, 24.98], [9.04, 13.74, 24.98], [6.44, 10.95, 25.5], [6.53, 13.6, 25.5], [8.64, 15.85, 27.42], [9.5, 13.2, 27.42], [6.06, 14.96, 28.11], [6.9, 12.32, 28.11]]}, "run_times": ["search for forms and paths on the learned potential PET-MAD (287 atoms): 1,106 s on 16 vCPUs (AMD EPYC).", "r²SCAN relaxations of forms, paths and saddles in the DFT code, 14 runs (239 to 287 atoms): 164 to 3,710 s each on 16 vCPUs (AMD EPYC, Intel Xeon).", "search for forms and paths on the learned potential PET-MAD, 7 runs (239 to 287 atoms): 2 to 986 s each on 8 vCPUs (AMD EPYC).", "r²SCAN single point, with a search for lower electronic states, in the DFT code, 7 runs (240 to 287 atoms): 27 to 42 s each on one H100.", "HSE06 stresses of the perfect crystal, for its lattice, in the DFT code (12 atoms): 42 s on 16 vCPUs (AMD EPYC).", "HSE06 single point, with a search for lower electronic states, in the DFT code, 4 runs (287 to 288 atoms): 116 to 131 s each on one H100.", "r²SCAN electronic permittivity of the perfect crystal (12 atoms): 29 s on 16 vCPUs (AMD EPYC).", "DD-PBE0 stresses of the perfect crystal, for its lattice, in the DFT code (12 atoms): 34 s on 16 vCPUs (AMD EPYC).", "DD-PBE0 single point, with a search for lower electronic states, in the DFT code, 4 runs (287 to 288 atoms): 139 to 143 s each on one H100.", "PBEsol stresses of the perfect crystal, for its lattice, in the DFT code (12 atoms): 10 s on 16 vCPUs (AMD EPYC).", "PBEsol single point, with a search for lower electronic states, in the DFT code, 3 runs (287 atoms): 21 to 24 s each on one H100.", "r²SCAN single point, with a search for lower electronic states, in the DFT code (288 atoms): 37 s on one H200.", "PBEsol single point, with a search for lower electronic states, in the DFT code, 2 runs (240 to 288 atoms): 21 to 22 s each on one H200.", "r²SCAN band edges of the perfect crystal (12 atoms): 5 s on 16 vCPUs (AMD EPYC).", "HSE06 band edges of the perfect crystal (12 atoms): 14 s on 16 vCPUs (AMD EPYC).", "DD-PBE0 band edges of the perfect crystal (12 atoms): 16 s on 16 vCPUs (AMD EPYC).", "PBEsol band edges of the perfect crystal (12 atoms): 4 s on 16 vCPUs (AMD EPYC).", "r²SCAN single point, with a search for lower electronic states, in the DFT code, 3 runs (239 atoms): 529 to 610 s each on 16 vCPUs (AMD EPYC).", "HSE06 single point, with a search for lower electronic states, in the DFT code, 3 runs (239 to 240 atoms): 76 to 86 s each on one H200.", "DD-PBE0 single point, with a search for lower electronic states, in the DFT code, 3 runs (239 to 240 atoms): 85 to 99 s each on one H200.", "PBEsol single point, with a search for lower electronic states, in the DFT code, 2 runs (239 atoms): 308 to 319 s each on 16 vCPUs (AMD EPYC)."]}